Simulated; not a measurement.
{"formula": "CaAgGa", "space_group": "Imm2", "property": "orbital make-up of the electronic states", "method": {"name": "r²SCAN, with Löwdin's projections of the states", "program": "our DFT code", "known_error": "In our tests on 61 crystals, our DFT code and VASP agreed within 0.05 eV on a centre and 1 point on a share nine times in ten, but another choice of orbitals often changes a share by 10 to 60% of itself, and typically moves a centre by 0.1 eV, or by 0.3 for an early metal's d and 0.7 for a metal's p."}, "notes": ["Our DFT code projects the states on free atoms' orbitals, made orthogonal by Löwdin's method, and our own script averages over energy, so counts and shares are approximate.", "A shell's centre is the mean energy of the middle 80% of its filled states, over all its element's atoms, and its marks are the means around their 10% and 90% points. Its count includes its share of the bonds, so a formally empty shell has one too.", "Energies are from the Fermi level, and states are counted down to −12 eV, or −17 for Ga 4s and Ga 4p. A shell may have gaps between its marks, so its centre is a mean and needn't be a level. Weight in a distant band can pull a mark far out, and the centre too.", "Densities of states are of both spins, and are converged to about 5%, except beside narrow peaks and in dips. Those at the Fermi level are averaged over about 0.1 eV, so beside a steep edge they take in its tail.", "The rest of the states lies in shells that aren't named, such as most elements' outer s, or in no orbital, as between the atoms. Most metals' empty p shells aren't projected on, so their neighbours' counts and shares take in part of that weight.", "The empty d shell of Ca is projected on for the shares, and not for the counts.", "The d shell of Ca is wide enough to take in part of the neighbours' states, so its weight at the Fermi level can be too high."], "caution": "The crystal's structure or ground state is in some doubt; see the notes after the results.", "values": {"filled_shells": {"Ag 4d": {"electrons_per_atom": 9.8, "centre_eV": -5.1, "lower_mark_eV": -5.6, "upper_mark_eV": -4.4}, "Ga 4s": {"electrons_per_atom": 1.4, "centre_eV": -6.13, "lower_mark_eV": -8.1, "upper_mark_eV": -2.1}, "Ga 4p": {"electrons_per_atom": 3.0, "centre_eV": -1.97, "lower_mark_eV": -5.4, "upper_mark_eV": -0.3}}, "states_at_the_fermi_level_per_eV_per_atom": 0.41, "mean_states_per_eV_per_atom_in_ranges_from_the_fermi_level": {"−1.5 to 0 eV": 0.48, "−0.3 to 0 eV": 0.5, "0 to 0.3 eV": 0.34, "0 to 1.5 eV": 0.38}, "shares_at_the_fermi_level_percent": {"Ga 4p": 54, "Ca 3d": 28, "Ag 4d": 4, "Ga 4s": 3, "the rest": 11}, "states_at_the_fermi_level_per_eV_per_atom_of_its_element": {"Ca 3d": 0.34, "Ag 4d": 0.051, "Ga 4s": 0.04, "Ga 4p": 0.66}}, "structure": {"cell": {"a": 4.615, "b": 7.322, "c": 7.755}, "sites": [["Ca", "2a", 0, 0, 0], ["Ca", "2b", 0, 0.5, 0.1021], ["Ag", "4d", 0, 0.2011, 0.3888], ["Ga", "4d", 0, 0.3191, 0.7162]], "relaxed_in": "r²SCAN", "starting_structure": "a guess, made by putting other elements into another crystal's structure, and relaxing or resizing it with learned potentials"}, "ground_state": {"method": "r²SCAN", "program": "our DFT code", "energy_above_hull_meV_per_atom": 0, "magnetic_order": "none"}, "notes_on_the_results": {"notes": ["Within 1.5 eV of the Fermi level the density of states, per eV and atom and averaged over about 0.1 eV, is highest (0.65) at +1.25 eV. It stays above half of that from +0.78 to +1.48 eV. Within 1.5 eV of the Fermi level it is lowest (0.28) at the upper end of that range.", "The remaining notes are on the crystal's structure and ground state.", "Learned potentials relaxed some other structures of this formula and put them higher, and DFT didn't calculate them, so one may still be lower."]}, "run_times": {"this_property": ["Our DFT code, r²SCAN single point with density of states, 2 runs (6 atoms, 9×9×9 k-mesh, 17×17×17 k-mesh for the density of states): 43 to 48 s each on 16 vCPUs (AMD EPYC).", "Of these, the runs added for the analysis of the shells (methods run: r²SCAN) used 11 vCPU-minutes.", "Of these, the runs added for the analysis of the Fermi level (methods run: r²SCAN) used 13 vCPU-minutes.", "A calculation may also rest on runs that weren't added for it."]}}